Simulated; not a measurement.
{"formula": "Y5Ni2As", "space_group": "I4/mcm", "property": "Bader charges", "method": {"name": "r²SCAN, with Bader's analysis of an all-electron density by linearised augmented plane waves (LAPW), on the structure that was relaxed by PAW", "program": "The DFT code, after a first analysis in the DFT code", "known_error": "LAPW is used since a first analysis by PAW showed a very flat density between the atoms. There a small change of the density can create, remove or multiply the electrons outside the atoms, and the DFT code warns that even a small error or strain can change an atom's charge by over 1 e. We give no figure for LAPW's own error, and these values are for one functional, one volume and one k-mesh, and for its default basis. A larger basis can still change or remove a faint maximum."}, "notes": ["A Bader charge is not an oxidation state: in a salt it's usually smaller, and in an alloy it also counts how the atoms share the space.", "Our own script averages the atoms' charges, and gives any maximum of the density on a bond between two like atoms of a non-metal or metalloid to those atoms.", "Electrons between the atoms, as in an electride, count as an atom's unless the density has a maximum there."], "values": {"mean_charges_e": {"Y": 1.32, "Ni": -2.16, "As": -2.14}, "mean_basin_volumes_Å3": {"Y": 18.6, "Ni": 27.5, "As": 35.0}, "electrons_outside_the_atoms_per_formula_unit": 0.14}, "structure": {"cell": {"a": 7.55, "c": 12.936}, "sites": [["Y", "4c", 0, 0, 0], ["Y", "16l", 0.1589, 0.6589, 0.141], ["Ni", "8h", 0.3703, 0.8703, 0], ["As", "4a", 0, 0, 0.25]], "relaxed_in": "r²SCAN", "starting_structure": "a guess, made by putting other elements into another crystal's structure, and relaxing or resizing it with learned potentials"}, "ground_state": {"method": "r²SCAN", "program": "dft", "energy_above_hull_meV_per_atom": 59, "magnetic_order": "none"}, "notes_on_the_results": {"notes": ["The density has maxima away from the nuclei, whose 0.14 electrons per formula unit belong to no atom.", "Those maxima are faint: on the way to a nearby nucleus the density falls by at most 0.52%. The charges of a formula unit's atoms add up to the electrons outside the atoms, and so depend on them too.", "No other run in this record confirms LAPW's figures."]}, "run_times": {"this_property": ["r²SCAN single point with Bader charges (16 atoms, 245 k-points): 78 s on 4 vCPUs (Intel Xeon).", "r²SCAN all-electron LAPW single point with Bader charges (16 atoms, 245 k-points): 8.9 min on 4 vCPUs (Intel Xeon).", "Together these used 41 vCPU-minutes."]}}